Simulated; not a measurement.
{"property": "nucleation of a metal on a surface: a small cluster, flat against heaped", "metal": "Al", "atoms": 3, "substrate": "TiN(111), with a full layer of NH in the places of the next N", "series": ["Al clusters on TiN(111), with a full layer of NH in the places of the next N, by the number of atoms", "Clusters of 3 atoms on TiN(111), with a full layer of NH in the places of the next N, by the metal", "Clusters of 3 Al atoms, by the substrate"], "slab": "The slab was cut from the bulk crystal, with 7 atomic layers, of which 4 are Ti. The lowest 3 are held at the bulk's places. A held layer of O covers its back. Its cell has 120 atoms. The full, ordered layer is an idealised ending.", "method": "Plane-wave PAW DFT, with a dipole correction, a 3×3 k-mesh and 0.15 eV of Gaussian smearing, from which the energies are extrapolated to none. r²SCAN+rVV10 (cutoff 570 eV) chose the structures. RPBE (510 eV) and PBEsol (510 eV) relaxed those again wherever they give a value, with no wider search. All are on r²SCAN+rVV10's lattice. In the DFT code each final energy had a search for lower electronic states with collinear spins, which doesn't try every magnetic order. There is no spin–orbit, zero-point or thermal term, and no vibrations were calculated. The free atom is in each method's lowest state, which needn't be the real atom's.", "search": "The learned potentials PET-MAD-S v1.6.0 and PET-OMat-S v1.0.0 (with D3) and a third one relaxed 434 random, grown and altered starts, some of them as deep as the lone adatom, and any that split or came within 4.3 Å of its periodic image was dropped. r²SCAN+rVV10 at 450 eV on a 2×2 k-mesh shifted off Γ began to relax 27 of their low structures, and went on with 11, of which 4 had the full settings. A potential also chose some of the relaxations' steps, but every structure here ends on DFT's own forces (at most 0.06 eV/Å, or 0.08 in the other relaxed methods).", "definitions": "A cluster is heaped if an atom sits on top of others, or stands over 1.2 Å above one and clearly further from the slab, so an upright one counts. Any other is called flat, and can be tilted, puckered or even three-dimensional. Either may be a saddle. One under which a bond of the slab has parted counts apart, as reacted. Reactions, alloying and defects weren't searched for. But for their difference, the energies are of the lower of flat and heaped, and a positive binding is a gain.", "known_errors": "This method missed our own marks against measurements. In r²SCAN+rVV10, dimers' binding on metals had a median error of 47% (0.09 eV; always guessing the measured median gives 34%), too strong in 6 of 14, with the right sign in 10 of 11 changes over 0.1 eV. Lone atoms' binding, nearly all on metals, had a median error of 26% (0.53 eV; always guessing the measured median gives 15%), too strong in 21 of 26, with the right sign in 48 of 62 changes over 0.1 eV. Whether the flat cluster of six is the lower gave the observed wetting in 50 of 59 pairs, and wrongly said 'wets' in 9 and 'does not wet' in 0, while guessing that metals alone are wetted gets 50. No nitride, silica or passivated face was among these. A search of twice the effort from another seed, on 25 random pairs of this sort, ended over 0.1 eV lower for 8 of 129 structures and as much higher for 1 (by at most 1.2 eV, or 11% of that one's binding against free atoms). It found 6 forms that the first hadn't, and missed 3. With a denser mesh (and a metal one layer thicker) or a wider sheet, the binding per atom of 12 clusters of four against free atoms moved by at most 0.09 eV (2%). Heaped less flat moved by at most 0.11 eV (10% of its mean size), but for one case whose new search missed the lowest heap, by 2.0 eV.", "doubts": ["Some of these results are doubtful; see the notes after them."], "energies_eV": {"heaped less flat, for the whole cluster (positive if flat is lower)": {"r²SCAN+rVV10": 0.17, "RPBE": -0.08, "PBEsol": 0.39}, "binding per atom, against lone adatoms": {"r²SCAN+rVV10": -0.27, "RPBE": -0.2, "PBEsol": -0.23}, "binding of the last atom, against a lone adatom": {"r²SCAN+rVV10": -0.48, "RPBE": -0.33, "PBEsol": -0.44}, "energy per atom over the bulk metal": {"r²SCAN+rVV10": 0.45, "RPBE": 0.52, "PBEsol": 0.27}, "binding per atom, against free atoms": {"r²SCAN+rVV10": 3.29, "RPBE": 2.64, "PBEsol": 3.54}}, "agreement_on_the_sign": {"heaped less flat, for the whole cluster (positive if flat is lower)": "the methods disagree", "binding per atom, against lone adatoms": "all 3 methods agree"}, "reacted_over_the_lowest_intact_in_r²SCAN+rVV10_eV": -1.93, "structures_in_r²SCAN+rVV10": {"surface_cell_ang": [[10.35, 0.0], [-5.17, 8.96]], "flat": {"shape": "planar", "raised_atoms": 0, "distances_between_neighbours_ang": [2.89, 2.98], "each_atom's_nearest_in_the_slab_ang": ["N 1.93, N 1.96, N 2.01", "N 1.92, N 1.95, N 2.01", "N 1.92, N 1.94, N 1.97"], "heights_over_the_clean_slab's_highest_atom_but_H_ang": [1.3, 1.24, 1.23], "largest_move_of_a_slab_atom_but_H_ang": 0.27, "bader_charge_e": 4.61, "atoms'_Hirshfeld_moments_muB": [0.0, -0.2, 0.3], "moment_of_the_cell_muB": 0.0, "work_function_eV": 3.75, "binding_within_the_cluster_lifted_off_and_frozen_eV": 3.14, "binding_of_that_frozen_cluster_to_the_slab_eV": 6.73, "distance_to_its_periodic_image_ang": 5.2, "atoms_from_its_middle_ang": ["Al 0.02 -0.95 0.04", "Al 2.56 0.43 -0.02", "Al -2.57 0.52 -0.03"], "nearest_slab_atoms_ang": ["N -1.78 1.90 -1.09", "N 3.37 -0.93 -1.10", "N 0.76 -2.36 -1.05", "N -4.22 0.49 -1.06", "N 3.35 1.88 -1.05", "N 0.82 0.49 -1.02", "N -1.71 -0.97 -0.99", "H 3.65 -1.61 -0.38", "H 0.43 1.31 -0.54", "H -1.46 2.57 -0.39", "H -4.92 0.47 -0.32", "H -2.17 -1.77 -0.54", "H 1.17 -3.01 -0.37", "H 3.68 2.54 -0.34", "Ti -3.50 2.03 -2.33", "Ti 1.71 -1.04 -2.40", "Ti 4.31 0.50 -2.36", "Ti -0.90 0.51 -2.44", "Ti -3.54 -1.02 -2.37", "Ti 1.72 2.05 -2.38", "Ti -0.87 -2.55 -2.38"]}, "heaped": {"shape": "planar", "raised_atoms": 1, "distances_between_neighbours_ang": [2.66, 2.66, 2.99], "each_atom's_nearest_in_the_slab_ang": ["N 1.92, N 1.93, N 2.02", "N 1.92, N 1.93, N 2.02", "H 2.61, N 2.94"], "heights_over_the_clean_slab's_highest_atom_but_H_ang": [1.21, 1.21, 3.14], "largest_move_of_a_slab_atom_but_H_ang": 0.21, "bader_charge_e": 2.93, "atoms'_Hirshfeld_moments_muB": [0.0, 0.0, 0.0], "moment_of_the_cell_muB": 0.0, "work_function_eV": 3.71, "binding_within_the_cluster_lifted_off_and_frozen_eV": 3.98, "binding_of_that_frozen_cluster_to_the_slab_eV": 5.72, "distance_to_its_periodic_image_ang": 7.9, "atoms_from_its_middle_ang": ["Al -1.12 1.05 -0.64", "Al 1.47 -0.45 -0.64", "Al -0.35 -0.60 1.29"], "nearest_slab_atoms_ang": ["N 2.25 0.94 -1.71", "N -0.31 2.42 -1.71", "N 2.25 -1.87 -1.69", "N -2.75 1.01 -1.69", "N -0.28 -0.48 -1.65", "H 2.52 1.62 -1.00", "H 0.15 2.99 -1.00", "H -3.47 0.92 -0.97", "H 2.53 -2.54 -0.97", "H -0.74 -1.28 -1.20", "Ti 3.24 -0.47 -2.94", "Ti -2.03 2.57 -2.94", "Ti 0.61 1.06 -3.03", "Ti 0.60 -2.02 -3.01", "Ti -2.05 -0.49 -3.01"]}, "reacted": {"shape": "planar", "distances_between_neighbours_ang": [2.9, 3.03, 3.03], "each_atom's_nearest_in_the_slab_ang": ["N 1.92, N 1.96, N 1.98", "N 1.92, N 1.96, N 1.98", "H 1.58, N 1.89, N 1.89, N 1.94"], "heights_over_the_clean_slab's_highest_atom_but_H_ang": [1.22, 1.22, 1.1], "slab_bonds_parted": {"H–N": 1}, "largest_move_of_a_slab_atom_but_H_ang": 0.24, "bader_charge_e": 5.5, "atoms'_Hirshfeld_moments_muB": [0.3, 0.3, 0.0], "moment_of_the_cell_muB": 0.8, "work_function_eV": 3.75, "distance_to_its_periodic_image_ang": 7.8, "atoms_from_its_middle_ang": ["Al 1.70 0.04 0.04", "Al -0.81 1.49 0.04", "Al -0.89 -1.54 -0.08"], "nearest_slab_atoms_ang": ["H -0.99 -1.72 1.49", "N -2.51 -1.51 -1.03", "N -0.05 -2.93 -1.03", "N 2.53 1.41 -1.03", "N -0.04 2.90 -1.03", "N -0.02 -0.04 -0.94", "N 2.52 -1.40 -1.00", "N -2.47 1.49 -1.00", "H 0.34 -3.50 -0.28", "H -3.20 -1.46 -0.28", "H 2.82 2.07 -0.30", "H 0.39 3.48 -0.30", "H 2.84 -2.05 -0.28", "H -3.19 1.44 -0.28", "Ti -1.77 -3.07 -2.29", "Ti 0.89 -1.52 -2.32", "Ti -1.76 0.01 -2.32", "Ti 0.86 1.49 -2.31", "Ti 3.49 -0.01 -2.25", "Ti -1.76 3.02 -2.25", "H -2.56 -4.43 -0.14", "N -0.87 -1.51 -3.46", "H 5.09 -0.02 -0.13", "H -2.56 4.40 -0.13"]}}, "lone_adatom": {"binding_against_the_free_atom_eV": {"r²SCAN+rVV10": 3.56, "RPBE": 2.83, "PBEsol": 3.77}, "in_r²SCAN+rVV10": {"each_atom's_nearest_in_the_slab_ang": ["N 1.90, N 1.90, N 1.90"], "heights_over_the_clean_slab's_highest_atom_but_H_ang": [1.1], "largest_move_of_a_slab_atom_but_H_ang": 0.17, "bader_charge_e": 1.67, "atoms'_Hirshfeld_moments_muB": [0.6], "moment_of_the_cell_muB": 0.7, "work_function_eV": 2.88}}, "free_atom's_unpaired_electrons": {"r²SCAN+rVV10": 1.0, "RPBE": 1.0, "PBEsol": 1.0}, "bulk_metal_cohesive_energy_eV": {"r²SCAN+rVV10": 3.74, "RPBE": 3.16, "PBEsol": 3.81}, "clean_slab_in_r²SCAN+rVV10": {"work_function_eV": 2.51}, "other_runs": "Those of the lone adatom, the clean slab and the other references are in this pair's record of two atoms, and each smaller cluster's in its own.", "notes_on_the_results": {"doubts": ["The lone adatom is only metastable. A separate search found one that stretches or opens a bond of the surface, and is more strongly bound by 1.20 eV in r²SCAN+rVV10 (25% of its binding) and 1.12 eV in RPBE (28% of its binding).", "With 3 Al a reacted structure lies lower in r²SCAN+rVV10, so the intact ones that the energies use are only metastable."]}, "run_times": ["relaxations with a learned potential, and not DFT, 4 runs (123 atoms): 1 to 20 s each on one shared H100.", "search for a cluster's structures on the learned potential PET-MAD-S v1.6.0 (123 atoms): 759 s on 8 vCPUs (AMD EPYC).", "search for a cluster's structures on the learned potential PET-OMat-S v1.0.0 (123 atoms): 653 s on 8 vCPUs (AMD EPYC).", "r²SCAN+rVV10 points of a first look at a cluster, in the DFT code, 7 runs (123 atoms): 109 to 173 s each on 8 vCPUs (AMD EPYC 9755).", "r²SCAN+rVV10 points of a first look at a cluster (first steps chosen on PET-MAD-S v1.6.0, corrected to them), in the DFT code, 5 runs (123 atoms): 105 to 221 s each on 8 vCPUs (AMD EPYC, AMD EPYC 9755, Intel Xeon).", "r²SCAN+rVV10 points of a first look at a cluster (first steps chosen on PET-OMat-S v1.0.0, corrected to them), in the DFT code, 8 runs (123 atoms): 86 to 211 s each on 8 vCPUs (AMD EPYC, AMD EPYC 9755, Intel Xeon).", "r²SCAN+rVV10 points that relax a cluster (first steps chosen on PET-OMat-S v1.0.0, corrected to them), in the DFT code (123 atoms): 227 s on 8 vCPUs (AMD EPYC 9755).", "r²SCAN+rVV10 points that relax a cluster (first steps chosen on PET-MAD-S v1.6.0, corrected to them), in the DFT code (123 atoms): 83 s on 8 vCPUs (Intel Xeon).", "r²SCAN+rVV10 points that relax a cluster, with the search for lower states (first steps chosen on PET-OMat-S v1.0.0, corrected to them), in the DFT code (123 atoms): 4,985 s on 32 vCPUs (Intel Xeon).", "r²SCAN+rVV10 points that relax a cluster, with the search for lower states (first steps chosen on PET-MAD-S v1.6.0, corrected to them), in the DFT code, 3 runs (123 atoms): 1,140 to 1,933 s each on 32 vCPUs (AMD EPYC 9755, Intel Xeon).", "search for a cluster's structures at the lone adatom's depth, on the learned potential PET-MAD-S v1.6.0, 2 runs (123 atoms): 79 to 98 s each on 16 vCPUs (AMD EPYC, Intel Xeon).", "search for a cluster's structures at the lone adatom's depth, on the learned potential PET-OMat-S v1.0.0, 2 runs (123 atoms): 75 to 87 s each on 16 vCPUs (Intel Xeon).", "r²SCAN+rVV10 points of a first look at a cluster (first steps chosen on PET-MAD-S v1.6.0, corrected to them), in the DFT code, 3 runs (123 atoms): 20 to 26 s each on one H100.", "r²SCAN+rVV10 points of a first look at a cluster (first steps chosen on PET-OMat-S v1.0.0, corrected to them), in the DFT code, 3 runs (123 atoms): 17 to 21 s each on one H100.", "RPBE points that relax a cluster, with the search for lower states (first steps chosen on PET-OMat-S v1.0.0, corrected to them), in the DFT code (123 atoms): 484 s on 32 vCPUs (AMD EPYC 9755).", "PBEsol points that relax a cluster, with the search for lower states (first steps chosen on PET-OMat-S v1.0.0, corrected to them), in the DFT code (123 atoms): 529 s on 32 vCPUs (AMD EPYC 9755).", "r²SCAN+rVV10 single points of a cluster lifted off its slab, with the search for lower states, in the DFT code, 2 runs (3 atoms): 115 to 872 s each on 8 vCPUs (AMD EPYC 9755).", "RPBE points that relax a cluster, with the search for lower states (first steps chosen on PET-MAD-S v1.6.0, corrected to them), in the DFT code (123 atoms): 370 s on 32 vCPUs (Intel Xeon).", "PBEsol points that relax a cluster, with the search for lower states (first steps chosen on PET-MAD-S v1.6.0, corrected to them), in the DFT code (123 atoms): 353 s on 32 vCPUs (AMD EPYC 9755)."]}